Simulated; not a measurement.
{"material": "Pm-3m YAg(110) on P4₂/mnm MgSb₂O₆(001)", "family": "metals on semiconductors and insulators", "design": {"substrate": "MgSb2O6", "film": "YAg", "fit": 1}, "method": "One abrupt interface between two stoichiometric slabs in vacuum, at 0 K, with the film strained to the substrate. Indices are on the axes of each space group's standard setting. Each crystal was relaxed beforehand in r²SCAN+rVV10 in VASP. The learned potential PET-MAD ranked its faces and endings, and with D3 chose the arrangement, and but for magnetic metals and some other magnets set the film's thinning and inner displacements and each slab's far face, which DFT holds as they are. r²SCAN+rVV10 in our DFT code (PAW, 480 eV, dipole correction) relaxed up to 6 Å on each side of the interface, and the same atoms of each slab alone, for up to three pairs of endings. The values are those of the pair with the highest work of separation less the cost of its two cuts, which is the potential's less what the bare slabs gain in DFT. Band edges are those of the unstrained bulk crystals in HSE06, plus any spin–orbit shift from r²SCAN in VASP, lined up by the atoms' potentials in each slab's middle, and followed to the interface along any field there.", "check_against_measurements": {"summary": "The barriers were compared with published measurements on 249 pairs, whatever face was measured and with a pair's two barriers related by its measured gap, and were 0.45 eV off for electrons and 0.53 for holes (root mean square), with the largest misses on wide gaps. Their differences between two substrates under one metal beat predicting none, though for electrons only narrowly without the gaps of over 5 eV, but those between two metals on one substrate didn't: they were 0.44 eV off against 0.38, though 70% of those measured at 0.2 eV or more had the right sign. The works were compared with those of 62 pairs, mostly from liquid drops on ceramics or glass and then raised by 28% (the median by which the solid metals' calculated surface energies exceed their liquids' measured surface tensions), and were 0.76 J/m² too high on average, most of all on nitrides, SiC and diamond, and their differences were worse than predicting none (1.04 against 0.54 J/m²). The dipole is unchecked. Where two metals' barriers were calculated to differ by 0.65 eV or more, the measured difference was typically a third of that, so a ranking of metals is the calculation's, and may not hold in real contacts. The 25 electron barriers that were calculated at 0.6 eV or less, with 1.5 eV or more for holes, were 0.5 eV too low on average. About a fifth of the library was added after this comparison: most of its magnets, ordered alloys and semimetals, every crystal of over 24 atoms, and those with Pr, Nd or a noble gas. Eleven electron barriers with those metals, seven of them Cr's, were then 0.77 eV off, or 0.43 without Cr on BN, which was 2.2 eV too low. Three more were stopped unfinished.", "properties": {"electron barrier": {"bar": "missed, with an error in a change of substrate of 0.63 eV, against a bar of 0.40 and 1.31 for predicting no change", "least_change_taken_as_resolved": "0.65 eV"}, "hole barrier": {"bar": "missed, with an error in a change of substrate of 0.80 eV, against a bar of 0.40 and 1.71 for predicting no change", "least_change_taken_as_resolved": "0.8 eV"}}, "failed": {"a barrier's change between two metals on one substrate": "an error of 0.44 eV, against a bar of 0.40 and 0.38 for predicting no change", "work of separation": "an error in a change of 1.04 J/m², against a bar of 0.45 and 0.54 for predicting no change"}}, "known_limit": "Against measurements of liquid metals on crystals with a gap, this method's works of separation did worse than predicting no change. They are those of ideal, clean faces, and can be many times the measured ones, above all on diamond, SiC and nitrides.", "warnings": ["Nothing tests how far the two crystals would react in time, or whether this interface could be grown. Other faces, endings or oxygen contents can give very different values."], "caution": "Some of these results are doubtful; see the notes after them.", "substrate": {"formula": "MgSb2O6", "space_group": "P4_2/mnm", "lattice_lengths_A": [4.65, 4.65, 9.254], "face": "(001)", "cells_in_the_ending": 1, "outer_planes_before_relaxing": "SbO₂, MgO₂ at 1.6 Å", "on_the_relaxed_bare_face": "each element's outermost atom lies at a depth of 0.0 Å for O, 0.4 Å for Sb and 1.6 Å for Mg", "hse06_gap_eV": 3.27, "r2scan_rvv10_gap_without_spin_orbit_coupling_eV": 2.16, "spin_orbit_coupling_included": true, "bare_ionisation_energy_eV": 8.26, "bare_electron_affinity_eV": 4.99}, "film": {"formula": "YAg", "space_group": "Pm-3m", "lattice_lengths_A": [3.61, 3.61, 3.61], "face": "(110)", "cells_in_the_ending": 1, "outer_planes_before_relaxing": "YAg, YAg at 2.6 Å", "on_the_relaxed_bare_face": "each element's outermost atom lies at a depth of 0.0 Å for Y and 0.2 Å for Ag", "note": "The lattice lengths are the unstrained crystal's, and the bare levels the strained film's.", "bare_work_function_eV": 3.45}, "fit": "6 cells of YAg(110) on 5 of MgSb₂O₆(001), with [1-10] along [120], in 108.1 Å² and 240 atoms; the film is strained by +1.8% and −4.0% in the plane and +1.4% along its normal", "values": {"electron_barrier_eV": 0.18, "hole_barrier_eV": 3.09, "work_of_separation_J_per_m2": 4.92, "shortest_distance_across_A": 2.06, "interface_dipole_eV": -1.72}, "standard_errors": {"electron_barrier_eV": 0.2, "hole_barrier_eV": 0.2, "interface_dipole_eV": 0.2}, "definitions": {"electron_barrier_eV": "The substrate's conduction edge less the Fermi level.", "hole_barrier_eV": "The Fermi level less the substrate's valence edge.", "work_of_separation_J_per_m2": "The energy to part the interface into two relaxed slabs, with the film still strained.", "shortest_distance_across_A": "The shortest distance between an atom of the substrate and one of the film.", "interface_dipole_eV": "How far joining raises the film's levels against the substrate's, from where a common vacuum level puts them.", "standard_errors": "Rough allowances for tied endings, a field in a slab, charge in r²SCAN's bands or a semimetal's gap on the k-mesh. They aren't statistical, and leave out the method's own error."}, "search": ["the learned potential PET-MAD, with D3's dispersion, relaxed 32 placings, and has a work of separation of 4.91 J/m² for this one", "MgSb₂O₆ ends, before relaxing and in one cell of its face, in SbO₂, MgO₂ at 1.6 Å", "YAg ends, before relaxing and in one cell of its face, in YAg, YAg at 2.6 Å"], "other_endings": [], "bonding": "shortest distance across 2.06 Å (Y–O, the film's atom first); contacts within 1.17 times their covalent radii and 0.7 Å of both atoms' shortest: Y–O 18.5 per nm² at 2.06–2.84 Å, Ag–Sb 3.7 per nm² at 2.70–3.12 Å", "structure": {"cell_A": [[4.65, 9.301, 0.0], [-9.301, 4.65, 0.0], [0.0, 0.0, 44.8]], "symbols": "O O Sb Mg O O Sb O O O O Sb Mg O O Sb O O O O Sb Mg O O Sb O O O O Sb Mg O O Sb O O O O Sb Mg O O Sb O O O O Sb Mg O O Sb O O O O Sb Mg O O Sb O O O O Sb Mg O O Sb O O O O Sb Mg O O Sb O O O O Sb Mg O O Sb O O O O Sb Mg O O Sb O O O O Sb Mg O O Sb O O O O Sb Mg O O Sb O O O O Sb Mg O O Sb O O O O Sb Mg O O Sb O O O O Sb Mg O O Sb O O O O Sb Mg O O Sb O O O O Sb Mg O O Sb O O O O Sb Mg O O Sb O O O O Sb Mg O O Sb O O Y Ag Y Ag Y Ag Y Ag Y Ag Y Ag Y Ag Y Ag Y Ag Y Ag Y Ag Y Ag Y Ag Y Ag Y Ag Y Ag Y Ag Y Ag Y Ag Y Ag Y Ag Y Ag Y Ag Y Ag Y Ag Y Ag Y Ag Y Ag Y Ag Y Ag", "substrate_atoms": 180, "positions_from_the_learned_potential_A": [[-1.28, 8.02, 7.25], [-3.37, 5.93, 7.26], [-4.65, 4.65, 7.69], [-2.33, 6.97, 8.87], [-0.91, 5.56, 9.17], [-3.74, 8.38, 9.17], [-4.65, 4.65, 10.7], [-3.25, 6.05, 10.66], [-1.41, 7.9, 10.66], [-0.92, 5.57, 12.17], [-3.73, 8.38, 12.17], [-2.32, 6.97, 12.16], [-4.65, 4.65, 13.73], [-1.44, 7.86, 13.73], [-3.21, 6.09, 13.73], [-2.33, 6.98, 15.28], [-3.73, 8.38, 15.32], [-0.92, 5.57, 15.32], [-1.4, 7.9, 16.77], [-3.25, 6.05, 16.77], [-4.65, 4.65, 16.81], [-2.33, 6.98, 18.36], [-0.89, 5.54, 18.36], [-3.76, 8.41, 18.36], [-4.64, 4.65, 19.89], [-3.21, 6.05, 20.0], [-1.41, 7.93, 19.97], [-0.9, 5.57, 21.44], [-3.76, 8.35, 21.44], [-2.27, 7.02, 21.47], [-4.38, 4.76, 22.87], [-1.33, 7.99, 22.97], [-3.03, 6.17, 23.17], [-2.21, 7.26, 24.68], [-3.7, 8.59, 24.56], [-1.51, 5.16, 25.81], [-5.93, 3.37, 7.25], [-3.37, 10.58, 7.26], [-4.65, 9.3, 7.69], [-2.33, 11.62, 8.87], [-0.91, 10.21, 9.17], [-3.74, 13.04, 9.17], [-4.65, 9.3, 10.7], [-3.25, 10.7, 10.66], [-6.06, 3.25, 10.66], [-0.92, 10.22, 12.17], [-3.73, 13.03, 12.17], [-2.32, 11.63, 12.16], [-4.65, 9.3, 13.73], [-6.09, 3.21, 13.73], [-3.21, 10.74, 13.73], [-2.33, 11.63, 15.28], [-3.73, 13.03, 15.32], [-0.92, 10.22, 15.32], [-6.05, 3.25, 16.77], [-3.25, 10.7, 16.77], [-4.65, 9.3, 16.81], [-2.33, 11.63, 18.36], [-0.89, 10.19, 18.36], [-3.76, 13.06, 18.36], [-4.65, 9.31, 19.9], [-3.25, 10.7, 19.98], [-6.09, 3.3, 19.98], [-0.91, 10.31, 21.4], [-3.81, 13.0, 21.41], [-2.37, 11.65, 21.48], [-4.84, 9.13, 22.95], [-5.96, 3.39, 22.85], [-3.31, 10.86, 23.01], [-6.09, 3.31, 24.81], [-5.0, 12.32, 25.31], [-1.0, 10.6, 24.94], [-5.93, 8.02, 7.25], [-8.02, 5.93, 7.26], [-4.65, 13.95, 7.69], [-6.98, 6.97, 8.87], [-5.56, 5.56, 9.17], [0.91, 3.73, 9.17], [-4.65, 13.95, 10.7], [-7.9, 6.05, 10.66], [-6.06, 7.9, 10.66], [-5.57, 5.57, 12.17], [0.92, 3.73, 12.17], [-6.97, 6.97, 12.16], [0.0, 0.0, 13.73], [-6.09, 7.86, 13.73], [-7.86, 6.09, 13.73], [-6.98, 6.98, 15.28], [0.92, 3.73, 15.32], [-5.57, 5.57, 15.32], [-6.05, 7.9, 16.77], [-7.9, 6.05, 16.77], [0.0, 0.0, 16.81], [-6.98, 6.98, 18.36], [-5.54, 5.54, 18.36], [0.89, 3.76, 18.36], [-4.66, 13.93, 19.89], [-7.87, 6.01, 19.95], [-6.04, 7.89, 19.95], [-5.45, 5.64, 21.42], [0.95, 3.7, 21.38], [-6.95, 6.94, 21.41], [4.51, 9.22, 22.96], [-6.24, 7.67, 23.14], [-7.94, 5.88, 22.8], [-7.62, 6.74, 24.51], [0.75, 3.8, 24.7], [-3.92, 6.53, 25.99], [3.37, 8.02, 7.25], [1.28, 5.93, 7.26], [0.0, 4.65, 7.69], [2.32, 6.97, 8.87], [-5.56, 10.21, 9.17], [0.91, 8.38, 9.17], [0.0, 4.65, 10.7], [1.4, 6.05, 10.66], [3.24, 7.9, 10.66], [-5.57, 10.22, 12.17], [0.92, 8.38, 12.17], [2.33, 6.97, 12.16], [-0.0, 4.65, 13.73], [3.21, 7.86, 13.73], [1.44, 6.09, 13.73], [2.33, 6.98, 15.28], [0.92, 8.38, 15.32], [-5.57, 10.22, 15.32], [3.25, 7.9, 16.77], [1.4, 6.05, 16.77], [-0.0, 4.65, 16.81], [2.33, 6.98, 18.36], [-5.54, 10.19, 18.36], [0.89, 8.41, 18.36], [-0.01, 4.64, 19.89], [1.36, 6.08, 19.95], [3.22, 7.88, 19.96], [-5.65, 10.17, 21.42], [0.92, 8.45, 21.45], [2.26, 6.97, 21.44], [0.08, 4.59, 22.94], [3.13, 7.83, 23.03], [1.39, 6.07, 23.01], [2.4, 6.84, 24.62], [1.93, 9.75, 25.88], [-5.73, 9.89, 24.78], [-1.28, 3.37, 7.25], [1.28, 10.58, 7.26], [0.0, 9.3, 7.69], [-2.33, 2.32, 8.87], [-0.91, 0.91, 9.17], [-3.74, 3.73, 9.17], [0.0, 9.3, 10.7], [1.4, 10.7, 10.66], [-1.41, 3.25, 10.66], [-0.92, 0.92, 12.17], [-3.73, 3.73, 12.17], [-2.32, 2.32, 12.16], [-0.0, 9.3, 13.73], [-1.44, 3.21, 13.73], [1.44, 10.74, 13.73], [-2.33, 2.33, 15.28], [-3.73, 3.73, 15.32], [-0.92, 0.92, 15.32], [-1.4, 3.25, 16.77], [1.4, 10.7, 16.77], [-0.0, 9.3, 16.81], [-2.33, 2.33, 18.36], [-0.89, 0.89, 18.36], [-3.76, 3.76, 18.36], [0.0, 9.32, 19.9], [1.39, 10.72, 19.96], [-1.38, 3.22, 19.95], [-0.96, 0.87, 21.4], [-3.65, 3.74, 21.39], [-2.3, 2.31, 21.43], [-0.07, 9.52, 22.97], [-1.37, 3.21, 22.96], [1.56, 10.7, 23.12], [-2.04, 2.24, 24.61], [-4.28, 3.96, 24.74], [-0.33, 1.1, 24.71], [3.91, 9.29, 37.55], [-7.32, 6.18, 37.37], [0.43, 2.31, 34.94], [-3.84, 13.16, 35.04], [3.92, 9.29, 32.38], [-7.32, 6.19, 32.38], [0.46, 2.34, 29.86], [-3.95, 13.24, 29.7], [3.88, 9.17, 26.67], [-7.43, 6.25, 27.42], [1.59, 4.63, 37.55], [-5.0, 10.83, 37.37], [2.76, 6.96, 34.94], [-6.16, 8.51, 35.04], [1.59, 4.64, 32.38], [-4.99, 10.84, 32.38], [2.78, 6.96, 30.02], [-6.13, 8.47, 29.41], [0.26, 4.62, 26.65], [-5.62, 10.66, 27.58], [-2.29, 12.39, 37.55], [-4.22, 4.63, 37.37], [-5.77, 5.41, 34.94], [-0.74, 11.61, 35.04], [-2.28, 12.39, 32.38], [-4.22, 4.64, 32.38], [-5.76, 5.39, 29.79], [-0.45, 11.58, 29.7], [-3.54, 10.69, 25.1], [-6.67, 3.42, 27.66], [-4.61, 7.74, 37.55], [-1.9, 9.28, 37.37], [-3.44, 10.06, 34.94], [-3.06, 6.96, 35.04], [-4.61, 7.74, 32.38], [-1.89, 9.29, 32.38], [-3.3, 10.12, 29.44], [-3.16, 6.99, 29.81], [-5.23, 8.09, 26.16], [-1.82, 7.94, 27.49], [0.81, 10.84, 37.55], [-1.12, 3.08, 37.37], [-2.67, 3.86, 34.94], [2.36, 10.06, 35.04], [0.82, 10.84, 32.38], [-1.12, 3.09, 32.38], [-2.61, 3.94, 30.02], [2.3, 10.0, 29.79], [0.08, 10.2, 26.81], [-1.58, 2.52, 27.77], [-1.51, 6.18, 37.55], [1.2, 7.73, 37.37], [-0.34, 8.51, 34.94], [0.04, 5.41, 35.04], [-1.51, 6.19, 32.38], [1.21, 7.74, 32.38], [-0.36, 8.45, 29.95], [0.11, 5.42, 29.8], [-3.4, 4.66, 26.62], [1.15, 7.37, 27.54]], "relaxed_positions_A": [[-1.28, 8.02, 7.25], [-3.37, 5.93, 7.26], [-4.65, 4.65, 7.69], [-2.33, 6.97, 8.87], [-0.91, 5.56, 9.17], [-3.74, 8.38, 9.17], [-4.65, 4.65, 10.7], [-3.25, 6.05, 10.66], [-1.41, 7.9, 10.66], [-0.92, 5.57, 12.17], [-3.73, 8.38, 12.17], [-2.32, 6.97, 12.16], [-4.65, 4.65, 13.73], [-1.44, 7.86, 13.73], [-3.21, 6.09, 13.73], [-2.33, 6.98, 15.28], [-3.73, 8.38, 15.32], [-0.92, 5.57, 15.32], [-1.4, 7.9, 16.77], [-3.25, 6.05, 16.77], [-4.65, 4.65, 16.81], [-2.33, 6.98, 18.36], [-0.89, 5.54, 18.36], [-3.76, 8.41, 18.36], [-4.65, 4.65, 19.89], [-3.21, 6.05, 19.98], [-1.36, 7.89, 19.94], [-0.9, 5.54, 21.44], [-3.67, 8.39, 21.36], [-2.24, 7.0, 21.45], [-4.42, 4.77, 22.87], [-1.31, 7.98, 22.92], [-3.03, 6.17, 23.13], [-2.18, 7.26, 24.65], [-3.61, 8.63, 24.42], [-1.47, 5.08, 25.79], [-5.93, 3.37, 7.25], [-3.37, 10.58, 7.26], [-4.65, 9.3, 7.69], [-2.33, 11.62, 8.87], [-0.91, 10.21, 9.17], [-3.74, 13.04, 9.17], [-4.65, 9.3, 10.7], [-3.25, 10.7, 10.66], [-6.06, 3.25, 10.66], [-0.92, 10.22, 12.17], [-3.73, 13.03, 12.17], [-2.32, 11.63, 12.16], [-4.65, 9.3, 13.73], [-6.09, 3.21, 13.73], [-3.21, 10.74, 13.73], [-2.33, 11.63, 15.28], [-3.73, 13.03, 15.32], [-0.92, 10.22, 15.32], [-6.05, 3.25, 16.77], [-3.25, 10.7, 16.77], [-4.65, 9.3, 16.81], [-2.33, 11.63, 18.36], [-0.89, 10.19, 18.36], [-3.76, 13.06, 18.36], [-4.65, 9.3, 19.89], [-3.26, 10.73, 19.97], [-6.07, 3.28, 19.97], [-0.95, 10.28, 21.38], [-3.77, 13.03, 21.4], [-2.36, 11.66, 21.49], [-4.65, 9.31, 22.81], [-5.9, 3.33, 22.84], [-3.31, 10.9, 23.01], [-6.17, 3.37, 24.83], [-5.0, 12.31, 25.38], [-1.04, 10.65, 24.95], [-5.93, 8.02, 7.25], [-8.02, 5.93, 7.26], [-4.65, 13.95, 7.69], [-6.98, 6.97, 8.87], [-5.56, 5.56, 9.17], [0.91, 3.73, 9.17], [-4.65, 13.95, 10.7], [-7.9, 6.05, 10.66], [-6.06, 7.9, 10.66], [-5.57, 5.57, 12.17], [0.92, 3.73, 12.17], [-6.97, 6.97, 12.16], [0.0, 0.0, 13.73], [-6.09, 7.86, 13.73], [-7.86, 6.09, 13.73], [-6.98, 6.98, 15.28], [0.92, 3.73, 15.32], [-5.57, 5.57, 15.32], [-6.05, 7.9, 16.77], [-7.9, 6.05, 16.77], [0.0, 0.0, 16.81], [-6.98, 6.98, 18.36], [-5.54, 5.54, 18.36], [0.89, 3.76, 18.36], [-4.64, 13.96, 19.89], [-7.87, 6.05, 19.99], [-6.03, 7.88, 19.97], [-5.49, 5.6, 21.4], [0.97, 3.71, 21.4], [-6.92, 6.96, 21.51], [4.5, 9.21, 22.88], [-5.95, 7.69, 23.06], [-8.01, 5.99, 22.9], [-8.06, 6.31, 24.89], [1.0, 3.65, 24.8], [-3.88, 6.74, 26.03], [3.37, 8.02, 7.25], [1.28, 5.93, 7.26], [0.0, 4.65, 7.69], [2.32, 6.97, 8.87], [-5.56, 10.21, 9.17], [0.91, 8.38, 9.17], [0.0, 4.65, 10.7], [1.4, 6.05, 10.66], [3.24, 7.9, 10.66], [-5.57, 10.22, 12.17], [0.92, 8.38, 12.17], [2.33, 6.97, 12.16], [0.0, 4.65, 13.73], [3.21, 7.86, 13.73], [1.44, 6.09, 13.73], [2.33, 6.98, 15.28], [0.92, 8.38, 15.32], [-5.57, 10.22, 15.32], [3.25, 7.9, 16.77], [1.4, 6.05, 16.77], [0.0, 4.65, 16.81], [2.33, 6.98, 18.36], [-5.54, 10.19, 18.36], [0.89, 8.41, 18.36], [0.0, 4.64, 19.91], [1.36, 6.07, 19.92], [3.24, 7.9, 19.95], [-5.64, 10.21, 21.35], [0.92, 8.44, 21.43], [2.25, 6.97, 21.41], [0.12, 4.49, 23.01], [3.13, 7.83, 22.97], [1.38, 6.04, 22.96], [2.4, 6.86, 24.55], [1.73, 9.72, 25.79], [-5.66, 9.98, 24.54], [-1.28, 3.37, 7.25], [1.28, 10.58, 7.26], [0.0, 9.3, 7.69], [-2.33, 2.32, 8.87], [-0.91, 0.91, 9.17], [-3.74, 3.73, 9.17], [0.0, 9.3, 10.7], [1.4, 10.7, 10.66], [-1.41, 3.25, 10.66], [-0.92, 0.92, 12.17], [-3.73, 3.73, 12.17], [-2.32, 2.32, 12.16], [0.0, 9.3, 13.73], [-1.44, 3.21, 13.73], [1.44, 10.74, 13.73], [-2.33, 2.33, 15.28], [-3.73, 3.73, 15.32], [-0.92, 0.92, 15.32], [-1.4, 3.25, 16.77], [1.4, 10.7, 16.77], [0.0, 9.3, 16.81], [-2.33, 2.33, 18.36], [-0.89, 0.89, 18.36], [-3.76, 3.76, 18.36], [0.01, 9.32, 19.91], [1.38, 10.74, 19.96], [-1.36, 3.22, 19.95], [-0.99, 0.88, 21.37], [-3.63, 3.77, 21.38], [-2.3, 2.33, 21.44], [-0.17, 9.58, 23.03], [-1.41, 3.18, 23.01], [1.45, 10.72, 23.05], [-2.26, 2.17, 24.64], [-4.44, 4.21, 24.77], [-0.63, 0.95, 24.6], [3.65, 9.09, 37.56], [-7.59, 5.98, 37.38], [0.17, 2.11, 34.96], [-4.1, 12.96, 35.05], [3.65, 9.09, 32.39], [-7.58, 5.99, 32.39], [0.15, 2.11, 29.91], [-4.08, 13.01, 29.74], [3.59, 8.96, 26.81], [-7.74, 6.09, 27.57], [1.33, 4.44, 37.56], [-5.26, 10.63, 37.38], [2.49, 6.76, 34.96], [-6.43, 8.31, 35.05], [1.33, 4.44, 32.39], [-5.26, 10.64, 32.39], [2.51, 6.79, 29.96], [-6.55, 8.3, 29.48], [0.26, 4.45, 26.73], [-5.95, 10.21, 27.49], [-2.55, 12.19, 37.56], [-4.49, 4.43, 37.38], [-6.03, 5.21, 34.96], [-1.0, 11.41, 35.05], [-2.55, 12.19, 32.39], [-4.48, 4.44, 32.39], [-5.96, 5.29, 29.82], [-0.94, 11.39, 29.96], [-3.57, 10.67, 25.21], [-6.74, 3.32, 27.72], [-4.88, 7.54, 37.56], [-2.16, 9.08, 37.38], [-3.71, 9.86, 34.96], [-3.32, 6.76, 35.05], [-4.87, 7.54, 32.39], [-2.16, 9.09, 32.39], [-3.68, 9.89, 29.58], [-3.25, 6.68, 29.85], [-5.53, 7.89, 25.23], [-2.33, 8.11, 27.54], [0.55, 10.64, 37.56], [-1.39, 2.88, 37.38], [-2.93, 3.66, 34.96], [2.1, 9.86, 35.05], [0.55, 10.64, 32.39], [-1.38, 2.89, 32.39], [-2.97, 3.63, 29.98], [2.02, 9.82, 29.69], [-0.04, 10.22, 26.88], [-1.7, 2.42, 27.7], [-1.77, 5.99, 37.56], [0.94, 7.53, 37.38], [-0.61, 8.31, 34.96], [-0.22, 5.21, 35.05], [-1.77, 5.99, 32.39], [0.94, 7.54, 32.39], [-0.62, 8.28, 29.92], [-0.23, 5.22, 29.83], [-3.41, 4.82, 26.62], [0.94, 7.3, 27.59]], "largest_force_eV_per_A": 0.042}, "notes_on_the_results": {"warnings": ["The Fermi level has reached r²SCAN's own conduction band, whose carriers hold it back, so the barriers are less sure. The edges are read just behind the relaxed atoms.", "The joined cell has rearranged, moving an atom of O in MgSb₂O₆ by 2.5 Å and an atom of Y in YAg by 2.7 Å, and another search could end elsewhere.", "The crystals have begun to react or mix, and the values include that. These atoms have lost at least half of their shortest bonds to their own crystal, and are bonded to the other: 4 O of MgSb₂O₆ (from Mg to Y)."]}, "run_times": ["structure search with the learned potential PET-MAD and D3 (240 atoms): 1,430 s on 16 vCPUs (AMD EPYC).", "r²SCAN+rVV10 potentials and edges of a bulk crystal in our DFT code (18 atoms): 7 s on 16 vCPUs (AMD EPYC).", "HSE06 band edges of a bulk crystal in our DFT code (18 atoms): 8 s on 16 vCPUs (AMD EPYC).", "r²SCAN+rVV10 relaxation of a slab in our DFT code, 3 runs (60 to 240 atoms): 37 to 1,806 s each on 16 vCPUs (AMD EPYC).", "r²SCAN+rVV10 single point of a slab in our DFT code (240 atoms): 321 s on 60 vCPUs (AMD EPYC).", "r²SCAN+rVV10 single point of a slab in our DFT code, 2 runs (60 to 180 atoms): 97 to 332 s each on 16 vCPUs (AMD EPYC, Intel Xeon)."]}